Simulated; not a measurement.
{"formula": "K3Al(PO4)2", "space_group": "C2/m", "property": "Bader charges", "method": {"name": "r²SCAN, with Bader's analysis of the density", "program": "our DFT code", "known_error": "In our tests on over 100 crystals, our DFT code's and VASP's mean charges of an element differed by 0.01 e in the median, and by about 0.3 e at most, in perchlorates, where our DFT code's match a calculation with all the electrons."}, "notes": ["A Bader charge is not an oxidation state: in a salt it's usually smaller, and in an alloy it also counts how the atoms share the space.", "Our own script averages the atoms' charges, and gives any maximum of the density on a bond between two like atoms of a non-metal or metalloid to those atoms.", "The remaining notes are on the crystal's structure and ground state.", "The gap in r²SCAN is typically 20 to 30% too narrow, by our tests."], "values": {"mean_charges_e": {"K": 0.86, "Al": 2.63, "P": 3.87, "O": -1.62}, "mean_basin_volumes_Å3": {"K": 17.6, "Al": 3.2, "P": 2.7, "O": 14.7}}, "structure": {"cell": {"a": 8.901, "b": 5.197, "c": 7.739, "beta": 90.73}, "sites": [["K", "2a", 0, 0, 0], ["K", "4i", 0.3107, 0, 0.2296], ["Al", "2c", 0, 0, 0.5], ["P", "4i", 0.3465, 0, 0.6987], ["O", "4i", 0.2025, 0, 0.588], ["O", "4i", 0.3078, 0, 0.89], ["O", "8j", 0.0575, 0.2569, 0.3372]], "relaxed_in": "r²SCAN", "starting_structure": "a guess, made by putting other elements into another crystal's structure, and relaxing or resizing it with learned potentials"}, "ground_state": {"method": "r²SCAN", "program": "our DFT code", "energy_above_hull_meV_per_atom": 2, "magnetic_order": "none"}, "notes_on_the_results": {"notes": ["The remaining notes are on the crystal's structure and ground state.", "The crystal's relaxation began in space group P2_1/m with 28 atoms in the primitive cell, and ended within 0.03 Å of the higher symmetry of space group C2/m."]}, "run_times": {"this_property": ["Our DFT code, r²SCAN single point with Bader charges (14 atoms, 196 k-points): 39 s on 4 vCPUs (Intel Xeon)."]}}